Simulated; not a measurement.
{"material": "P-4m2 CdZnTe₂(100) [zincblende (110)] on R3c ZnSnO₃(11-20)", "family": "junctions of semiconductors and insulators", "design": {"substrate": "ZnSnO3", "film": "CdZnTe2", "fit": 1}, "method": "One abrupt interface between two stoichiometric slabs in vacuum, at 0 K, with the film strained to the substrate. Indices are on the axes of each space group's standard setting. Each crystal was relaxed beforehand in r²SCAN+rVV10 in VASP. The learned potential PET-MAD ranked its faces and endings, and with D3 chose the arrangement, and but for magnetic metals and some other magnets set the film's thinning and inner displacements and each slab's far face, which DFT holds as they are. r²SCAN+rVV10 in our DFT code (PAW, 480 eV, dipole correction) relaxed up to 6 Å on each side of the interface, and the same atoms of each slab alone, for up to three pairs of endings. The values are those of the pair with the highest work of separation less the cost of its two cuts, which is the potential's less what the bare slabs gain in DFT. Band edges are those of the unstrained bulk crystals in HSE06, plus any spin–orbit shift from r²SCAN in VASP, lined up by the atoms' potentials in each slab's middle, and followed to the interface along any field there.", "check_against_measurements": {"summary": "The valence offsets were compared with published measurements on 103 pairs, whatever face was measured, and the conduction offsets on 40, many of them derived from measured gaps. They were 0.91 and 0.93 eV off (root mean square). Half of the valence offsets were within 0.38 eV, but 19 missed by over 1 eV, and the worst by 3.9 eV. Sorted afterwards, those with a face that is said to be made neutral by a partly filled plane, or with a warning of a field, did no better than predicting no change, and those with a gap of over 6 eV were about 1.2 eV off. The work and the dipole are unchecked. About a fifth of the library was added after this comparison: most of its magnets, ordered alloys and semimetals, every crystal of over 24 atoms, and those with Pr, Nd or a noble gas.", "properties": {"valence offset": {"bar": "missed, with a mean error in a change of 0.92 eV, against a bar of 0.35 and 1.76 for predicting no change", "least_change_taken_as_resolved": "0.95 eV"}, "conduction offset": {"bar": "missed, with a mean error in a change of 0.70 eV, against a bar of 0.35 and 1.42 for predicting no change", "least_change_taken_as_resolved": "0.95 eV"}}}, "known_limit": "Our DFT code often warns that a k-mesh, which is shifted off Γ, lacks the crystal's symmetry. For 107 bulk crystals with that warning, the HSE06 gaps were within 0.1 eV of VASP's. Its effect on the slabs is untested.", "warnings": ["Under this face, CdZnTe₂'s ordered cell has planes with unlike shares of Cd and Zn, where a random alloy's are alike. So its bare levels and the values belong to this ordering and ending, and needn't be the alloy's.", "CdZnTe₂ is a small ordered cell, which stands for a crystal whose mixed atoms are usually disordered. Its gap and band edges may differ from a random one's by a few tenths of an eV.", "Nothing tests how far the two crystals would react in time, or whether this interface could be grown. Other faces, endings or oxygen contents can give very different values."], "caution": "Some of these results are doubtful; see the notes after them.", "substrate": {"formula": "ZnSnO3", "space_group": "R3c", "lattice_lengths_A": [5.268, 5.268, 13.991], "face": "(11-20)", "cells_in_the_ending": 1, "outer_planes_before_relaxing": "O₃, Zn₂Sn₂ at 1.0 Å, O₃ at 1.9 Å, O₃ at 2.8 Å", "on_the_relaxed_bare_face": "each element's outermost atom lies at a depth of 0.0 Å for O, 0.9 Å for Zn and 1.1 Å for Sn", "hse06_gap_eV": 3.15, "r2scan_rvv10_gap_without_spin_orbit_coupling_eV": 1.97, "spin_orbit_coupling_included": true, "bare_ionisation_energy_eV": 8.79, "bare_electron_affinity_eV": 5.64}, "film": {"formula": "CdZnTe2", "space_group": "P-4m2", "lattice_lengths_A": [4.431, 4.431, 6.381], "face": "(100)", "cells_in_the_ending": 1, "outer_planes_before_relaxing": "ZnTe, CdTe at 2.2 Å", "on_the_relaxed_bare_face": "each element's outermost atom lies at a depth of 0.0 Å for Te, 0.8 Å for Zn and 2.3 Å for Cd", "note": "The lattice lengths are the unstrained crystal's, and the bare levels the strained film's.", "hse06_gap_eV": 1.53, "r2scan_rvv10_gap_without_spin_orbit_coupling_eV": 1.36, "spin_orbit_coupling_included": true, "bare_ionisation_energy_eV": 5.42, "bare_electron_affinity_eV": 3.89}, "fit": "3 cells of CdZnTe₂(100) on 2 of ZnSnO₃(11-20), with [011] along [2-201], in 85.1 Å² and 200 atoms; the film is strained by +3.6% and −3.2% in the plane and −0.5% along its normal", "values": {"valence_offset_eV": 2.57, "conduction_offset_eV": 0.95, "work_of_separation_J_per_m2": 0.84, "shortest_distance_across_A": 1.88, "interface_dipole_eV": -0.8, "alignment": "staggered (type II), with the lower conduction edge in ZnSnO₃ and the higher valence edge in CdZnTe₂"}, "standard_errors": {}, "definitions": {"valence_offset_eV": "The film's valence edge less the substrate's.", "conduction_offset_eV": "The film's conduction edge less the substrate's.", "work_of_separation_J_per_m2": "The energy to part the interface into two relaxed slabs, with the film still strained.", "shortest_distance_across_A": "The shortest distance between an atom of the substrate and one of the film.", "interface_dipole_eV": "How far joining raises the film's levels against the substrate's, from where a common vacuum level puts them."}, "search": ["the learned potential PET-MAD, with D3's dispersion, relaxed 32 placings of 2 pairs of endings, and has a work of separation of 0.81 J/m² for this one", "ZnSnO₃ ends, before relaxing and in one cell of its face, in O₃, Zn₂Sn₂ at 1.0 Å, O₃ at 1.9 Å, O₃ at 2.8 Å", "CdZnTe₂ ends, before relaxing and in one cell of its face, in ZnTe, CdTe at 2.2 Å", "CdZnTe₂'s indices are on its ordered cell's axes, and its (100) is the (110) face of its parent zincblende"], "other_endings": ["in the same DFT with CdZnTe₂ ending in CdTe, ZnTe at 2.2 Å, which ranks 0.19 J/m² behind: valence offset +2.32 eV, conduction offset +0.70 eV, dipole −1.14 eV and work of separation 0.64 J/m², with a bare ionisation energy of 5.33 eV for CdZnTe₂ and Te–O nearest across (its joined cell's furthest atom, of Cd, moved 1.13 Å)"], "bonding": "shortest distance across 1.88 Å (Zn–O, the film's atom first); contacts within 1.17 times their covalent radii and 0.7 Å of both atoms' shortest: Zn–O 3.5 per nm² at 1.88–1.98 Å, Te–Zn 1.2 per nm² at 2.85 Å, Te–Sn 2.4 per nm² at 2.85–2.92 Å", "structure": {"cell_A": [[0.584, 7.642, 0.0], [-11.135, 0.0, 0.0], [0.0, 0.0, 53.76]], "symbols": "O O O Zn Zn Sn Sn O O O O O O Zn Zn Sn Sn O O O O O O Zn Zn Sn Sn O O O O O O Zn Zn Sn Sn O O O O O O Zn Zn Sn Sn O O O O O O Zn Zn Sn Sn O O O O O O Zn Zn Sn Sn O O O O O O Zn Zn Sn Sn O O O O O O Zn Zn Sn Sn O O O O O O Zn Zn Sn Sn O O O O O O Zn Zn Sn Sn O O O O O O Zn Zn Sn Sn O O O O O O Zn Zn Sn Sn O O O O O O Zn Zn Sn Sn O O O Cd Te Zn Te Cd Te Zn Te Cd Te Zn Te Cd Te Zn Te Cd Te Zn Te Cd Te Zn Te Cd Te Zn Te Cd Te Zn Te Cd Te Zn Te Cd Te Zn Te Cd Te Zn Te Cd Te Zn Te Cd Te Zn Te Cd Te Zn Te Cd Te Zn Te", "substrate_atoms": 140, "positions_from_the_learned_potential_A": [[-1.23, 4.9, 7.17], [-4.9, 2.05, 7.48], [-2.94, 7.43, 7.55], [-11.04, 0.1, 8.18], [-0.15, 3.66, 8.05], [-3.16, 1.66, 8.37], [-2.65, 5.56, 8.3], [-2.99, 3.58, 9.0], [-4.6, 5.89, 8.98], [-1.39, 0.98, 9.17], [-4.17, 0.93, 9.99], [-1.81, 5.89, 10.11], [-0.3, 3.55, 10.1], [-2.46, 3.84, 10.89], [-2.16, 7.62, 10.94], [0.1, 5.47, 10.82], [-0.24, 1.67, 10.88], [-0.04, 7.38, 11.61], [-2.11, 2.05, 11.72], [-3.89, 4.78, 11.91], [-1.11, 4.78, 12.48], [-4.9, 2.05, 12.67], [-2.81, 7.38, 12.76], [0.58, 7.64, 13.52], [0.29, 3.82, 13.52], [-3.02, 1.66, 13.52], [-2.72, 5.48, 13.52], [-3.1, 3.56, 14.27], [-4.61, 5.88, 14.36], [-1.4, 0.96, 14.55], [-4.19, 0.96, 15.11], [-1.82, 5.88, 15.31], [-0.31, 3.56, 15.4], [-2.49, 3.82, 16.15], [-2.2, 7.64, 16.15], [0.06, 5.48, 16.15], [-0.23, 1.66, 16.15], [-0.02, 7.38, 16.9], [-2.12, 2.05, 16.99], [-3.9, 4.78, 17.19], [-1.11, 4.78, 17.75], [-4.9, 2.05, 17.94], [-2.81, 7.38, 18.03], [0.58, 7.64, 18.78], [0.29, 3.82, 18.78], [-3.02, 1.66, 18.78], [-2.72, 5.48, 18.78], [-3.1, 3.56, 19.54], [-4.61, 5.88, 19.63], [-1.42, 0.93, 19.88], [-4.21, 0.99, 20.39], [-1.79, 5.87, 20.56], [-0.29, 3.52, 20.68], [-2.45, 3.87, 21.4], [-2.21, 7.64, 21.35], [0.09, 5.47, 21.4], [-0.23, 1.62, 21.5], [0.01, 7.33, 22.29], [-2.09, 2.13, 22.28], [-3.84, 4.91, 22.35], [-1.05, 4.83, 23.02], [-5.05, 2.21, 23.29], [-2.79, 7.56, 23.21], [0.08, 7.04, 24.24], [-10.73, 3.84, 23.96], [-3.17, 1.83, 23.94], [-2.72, 5.65, 24.01], [-3.11, 3.73, 24.64], [-4.54, 5.97, 24.85], [-1.46, 6.44, 25.32], [-6.79, 4.9, 7.17], [-10.47, 2.05, 7.48], [-8.51, 7.43, 7.55], [-5.47, 0.1, 8.18], [-5.72, 3.66, 8.05], [-8.73, 1.66, 8.37], [-8.22, 5.56, 8.3], [-8.56, 3.58, 9.0], [-10.17, 5.89, 8.98], [-6.96, 0.98, 9.17], [-9.74, 0.93, 9.99], [-7.37, 5.89, 10.11], [-5.87, 3.55, 10.1], [-8.02, 3.84, 10.89], [-7.72, 7.62, 10.94], [-5.47, 5.47, 10.82], [-5.81, 1.67, 10.88], [-5.6, 7.38, 11.61], [-7.68, 2.05, 11.72], [-9.46, 4.78, 11.91], [-6.68, 4.78, 12.48], [-10.47, 2.05, 12.67], [-8.37, 7.38, 12.76], [-4.98, 7.64, 13.52], [-5.28, 3.82, 13.52], [-8.58, 1.66, 13.52], [-8.29, 5.48, 13.52], [-8.66, 3.56, 14.27], [-10.18, 5.88, 14.36], [-6.97, 0.96, 14.55], [-9.76, 0.96, 15.11], [-7.39, 5.88, 15.31], [-5.88, 3.56, 15.4], [-8.06, 3.82, 16.15], [-7.77, 7.64, 16.15], [-5.51, 5.48, 16.15], [-5.8, 1.66, 16.15], [-5.59, 7.38, 16.9], [-7.68, 2.05, 16.99], [-9.46, 4.78, 17.19], [-6.68, 4.78, 17.75], [-10.47, 2.05, 17.94], [-8.37, 7.38, 18.03], [-4.98, 7.64, 18.78], [-5.28, 3.82, 18.78], [-8.58, 1.66, 18.78], [-8.29, 5.48, 18.78], [-8.66, 3.56, 19.54], [-10.18, 5.88, 19.63], [-6.97, 0.96, 19.83], [-9.77, 0.93, 20.41], [-7.39, 5.87, 20.58], [-5.91, 3.56, 20.67], [-8.03, 3.78, 21.37], [-7.77, 7.62, 21.43], [-5.51, 5.5, 21.39], [-5.82, 1.67, 21.45], [-5.62, 7.4, 22.2], [-7.75, 1.99, 22.21], [-9.42, 4.74, 22.41], [-6.62, 4.74, 23.02], [-10.57, 1.98, 23.35], [-8.27, 7.27, 23.4], [-5.36, 7.5, 24.18], [-5.08, 4.14, 24.1], [-8.62, 1.56, 23.99], [-8.25, 5.31, 24.05], [-8.76, 3.37, 24.74], [-10.06, 5.5, 24.95], [-7.08, 1.05, 25.18], [-5.44, 6.57, 45.85], [-6.9, 1.43, 46.59], [-6.11, 2.42, 44.3], [-6.94, 4.92, 44.24], [-5.74, 6.23, 42.05], [-7.02, 1.29, 42.05], [-6.07, 2.43, 39.85], [-6.91, 4.92, 39.85], [-5.74, 6.23, 37.65], [-7.02, 1.29, 37.65], [-6.07, 2.43, 35.44], [-6.91, 4.92, 35.44], [-5.74, 6.23, 33.24], [-7.02, 1.29, 33.24], [-6.01, 2.51, 31.1], [-6.92, 4.97, 30.99], [-5.69, 6.26, 28.72], [-6.99, 1.3, 28.97], [-6.5, 2.25, 26.56], [-7.01, 4.89, 26.68], [-1.92, 4.03, 45.85], [-2.8, 6.52, 46.59], [-2.01, 7.51, 44.3], [-3.42, 2.37, 44.24], [-2.22, 3.68, 42.05], [-2.92, 6.39, 42.05], [-1.96, 7.53, 39.85], [-3.4, 2.37, 39.85], [-2.22, 3.68, 37.65], [-2.92, 6.39, 37.65], [-1.96, 7.53, 35.44], [-3.4, 2.37, 35.44], [-2.22, 3.68, 33.24], [-2.92, 6.39, 33.24], [-1.97, 7.48, 31.06], [-3.36, 2.33, 31.0], [-2.31, 3.37, 28.55], [-2.91, 6.09, 29.0], [-1.67, 7.18, 27.03], [-3.77, 1.68, 26.72], [-9.54, 1.48, 45.85], [-10.42, 3.97, 46.59], [-9.63, 4.97, 44.3], [-10.46, 7.47, 44.24], [-9.84, 1.13, 42.05], [-10.53, 3.84, 42.05], [-9.58, 4.98, 39.85], [-10.43, 7.47, 39.85], [-9.84, 1.13, 37.65], [-10.53, 3.84, 37.65], [-9.58, 4.98, 35.44], [-10.43, 7.47, 35.44], [-9.84, 1.13, 33.24], [-10.53, 3.84, 33.24], [-9.6, 5.05, 31.05], [-10.45, 7.54, 31.05], [-9.74, 1.43, 29.06], [-10.66, 4.05, 28.84], [-9.67, 5.52, 26.89], [-10.87, 0.44, 26.77]], "relaxed_positions_A": [[-1.23, 4.9, 7.17], [-4.9, 2.05, 7.48], [-2.94, 7.43, 7.55], [-11.04, 0.1, 8.18], [-0.15, 3.66, 8.05], [-3.16, 1.66, 8.37], [-2.65, 5.56, 8.3], [-2.99, 3.58, 9.0], [-4.6, 5.89, 8.98], [-1.39, 0.98, 9.17], [-4.17, 0.93, 9.99], [-1.81, 5.89, 10.11], [-0.3, 3.55, 10.1], [-2.46, 3.84, 10.89], [-2.16, 7.62, 10.94], [0.1, 5.47, 10.82], [-0.24, 1.67, 10.88], [-0.04, 7.38, 11.61], [-2.11, 2.05, 11.72], [-3.89, 4.78, 11.91], [-1.11, 4.78, 12.48], [-4.9, 2.05, 12.67], [-2.81, 7.38, 12.76], [0.58, 7.64, 13.52], [0.29, 3.82, 13.52], [-3.02, 1.66, 13.52], [-2.72, 5.48, 13.52], [-3.1, 3.56, 14.27], [-4.61, 5.88, 14.36], [-1.4, 0.96, 14.55], [-4.19, 0.96, 15.11], [-1.82, 5.88, 15.31], [-0.31, 3.56, 15.4], [-2.49, 3.82, 16.15], [-2.2, 7.64, 16.15], [0.06, 5.48, 16.15], [-0.23, 1.66, 16.15], [-0.02, 7.38, 16.9], [-2.12, 2.05, 16.99], [-3.9, 4.78, 17.19], [-1.11, 4.78, 17.75], [-4.9, 2.05, 17.94], [-2.81, 7.38, 18.03], [0.58, 7.64, 18.78], [0.29, 3.82, 18.78], [-3.02, 1.66, 18.78], [-2.72, 5.48, 18.78], [-3.1, 3.56, 19.54], [-4.61, 5.88, 19.63], [-1.42, 0.93, 19.86], [-4.21, 0.99, 20.39], [-1.79, 5.88, 20.55], [-0.29, 3.52, 20.68], [-2.45, 3.87, 21.4], [-2.22, 7.63, 21.36], [0.08, 5.46, 21.4], [-0.24, 1.62, 21.48], [0.01, 7.33, 22.27], [-2.1, 2.12, 22.26], [-3.84, 4.91, 22.34], [-1.05, 4.84, 23.02], [-5.03, 2.2, 23.27], [-2.78, 7.55, 23.22], [0.05, 7.03, 24.22], [-10.72, 3.84, 23.96], [-3.16, 1.82, 23.95], [-2.73, 5.64, 24.02], [-3.09, 3.72, 24.64], [-4.55, 5.96, 24.84], [-1.46, 6.42, 25.33], [-6.79, 4.9, 7.17], [-10.47, 2.05, 7.48], [-8.51, 7.43, 7.55], [-5.47, 0.1, 8.18], [-5.72, 3.66, 8.05], [-8.73, 1.66, 8.37], [-8.22, 5.56, 8.3], [-8.56, 3.58, 9.0], [-10.17, 5.89, 8.98], [-6.96, 0.98, 9.17], [-9.74, 0.93, 9.99], [-7.37, 5.89, 10.11], [-5.87, 3.55, 10.1], [-8.02, 3.84, 10.89], [-7.72, 7.62, 10.94], [-5.47, 5.47, 10.82], [-5.81, 1.67, 10.88], [-5.6, 7.38, 11.61], [-7.68, 2.05, 11.72], [-9.46, 4.78, 11.91], [-6.68, 4.78, 12.48], [-10.47, 2.05, 12.67], [-8.37, 7.38, 12.76], [-4.98, 7.64, 13.52], [-5.28, 3.82, 13.52], [-8.58, 1.66, 13.52], [-8.29, 5.48, 13.52], [-8.66, 3.56, 14.27], [-10.18, 5.88, 14.36], [-6.97, 0.96, 14.55], [-9.76, 0.96, 15.11], [-7.39, 5.88, 15.31], [-5.88, 3.56, 15.4], [-8.06, 3.82, 16.15], [-7.77, 7.64, 16.15], [-5.51, 5.48, 16.15], [-5.8, 1.66, 16.15], [-5.59, 7.38, 16.9], [-7.68, 2.05, 16.99], [-9.46, 4.78, 17.19], [-6.68, 4.78, 17.75], [-10.47, 2.05, 17.94], [-8.37, 7.38, 18.03], [-4.98, 7.64, 18.78], [-5.28, 3.82, 18.78], [-8.58, 1.66, 18.78], [-8.29, 5.48, 18.78], [-8.66, 3.56, 19.54], [-10.18, 5.88, 19.63], [-6.97, 0.96, 19.81], [-9.78, 0.94, 20.4], [-7.38, 5.88, 20.57], [-5.9, 3.55, 20.66], [-8.03, 3.77, 21.38], [-7.78, 7.61, 21.43], [-5.51, 5.5, 21.4], [-5.82, 1.66, 21.45], [-5.61, 7.39, 22.2], [-7.75, 1.99, 22.21], [-9.41, 4.76, 22.39], [-6.63, 4.74, 23.01], [-10.57, 1.99, 23.32], [-8.25, 7.26, 23.38], [-5.37, 7.5, 24.18], [-5.08, 4.13, 24.11], [-8.64, 1.56, 23.99], [-8.25, 5.31, 24.05], [-8.77, 3.37, 24.73], [-10.07, 5.51, 24.94], [-7.09, 1.05, 25.17], [-5.45, 6.59, 45.85], [-6.91, 1.45, 46.59], [-6.12, 2.44, 44.3], [-6.95, 4.94, 44.24], [-5.75, 6.25, 42.05], [-7.02, 1.31, 42.05], [-6.07, 2.45, 39.85], [-6.92, 4.94, 39.85], [-5.75, 6.25, 37.64], [-7.02, 1.31, 37.64], [-6.07, 2.45, 35.44], [-6.92, 4.94, 35.44], [-5.75, 6.25, 33.24], [-7.02, 1.31, 33.24], [-6.01, 2.52, 31.1], [-6.92, 4.99, 30.98], [-5.69, 6.29, 28.72], [-7.01, 1.32, 28.97], [-6.54, 2.27, 26.55], [-7.02, 4.91, 26.67], [-1.93, 4.05, 45.85], [-2.81, 6.54, 46.59], [-2.02, 7.53, 44.3], [-3.43, 2.39, 44.24], [-2.23, 3.7, 42.05], [-2.92, 6.41, 42.05], [-1.97, 7.55, 39.85], [-3.41, 2.39, 39.85], [-2.23, 3.7, 37.64], [-2.92, 6.41, 37.64], [-1.97, 7.55, 35.44], [-3.41, 2.39, 35.44], [-2.23, 3.7, 33.24], [-2.92, 6.41, 33.24], [-1.98, 7.51, 31.06], [-3.36, 2.36, 30.99], [-2.32, 3.4, 28.52], [-2.91, 6.11, 29.0], [-1.65, 7.21, 27.03], [-3.78, 1.7, 26.73], [-9.55, 1.5, 45.85], [-10.43, 3.99, 46.59], [-9.64, 4.99, 44.3], [-10.47, 7.49, 44.24], [-9.85, 1.15, 42.05], [-10.54, 3.86, 42.05], [-9.59, 5.0, 39.85], [-10.44, 7.49, 39.85], [-9.85, 1.15, 37.64], [-10.54, 3.86, 37.64], [-9.59, 5.0, 35.44], [-10.44, 7.49, 35.44], [-9.85, 1.15, 33.24], [-10.54, 3.86, 33.24], [-9.6, 5.07, 31.05], [-10.45, 7.56, 31.04], [-9.76, 1.45, 29.09], [-10.67, 4.07, 28.82], [-9.69, 5.56, 26.89], [-10.84, 0.51, 26.71]], "largest_force_eV_per_A": 0.058}, "notes_on_the_results": {"warnings": ["The joined cell has rearranged, moving an atom of O in ZnSnO₃ by 2.3 Å, and another search could end elsewhere."]}, "run_times": ["structure search with the learned potential PET-MAD and D3 (200 atoms): 719 s on 16 vCPUs (AMD EPYC).", "r²SCAN+rVV10 potentials and edges of a bulk crystal in our DFT code, 2 runs (4 to 10 atoms): 5 to 10 s each on 16 vCPUs (AMD EPYC).", "HSE06 band edges of a bulk crystal in our DFT code, 2 runs (4 to 10 atoms): 8 to 19 s each on 16 vCPUs (AMD EPYC).", "r²SCAN+rVV10 relaxation of a slab in our DFT code, 5 runs (60 to 200 atoms): 36 to 811 s each on 16 vCPUs (Intel Xeon).", "r²SCAN+rVV10 single point of a slab in our DFT code, 5 runs (60 to 200 atoms): 56 to 581 s each on 16 vCPUs (Intel Xeon)."]}